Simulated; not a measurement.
{"property": "how strain changes a point defect's energies", "host": "orthorhombic Si2N2O", "formula": "Si2N2O", "defect": "a vacancy of O paired with an interstitial H", "symbol": "v_O–H_i", "method": "Plane-wave PAW DFT, in a supercell of 160 sites with one k-point away from Γ, Gaussian smearing of 0.01 eV and no symmetry, at 0 K and without vibrations, dispersion or spin–orbit coupling. Each charge starts from its own lowest site, structure and spin, which a search of many sites, rebonded shapes and random moves had found in r²SCAN and HSE06, without strain and with an older build. HSE06 relaxed the atoms to 0.005 eV/Å without strain, and to 0.01 at each strain of the series. DD-r²SCAN and r²SCAN each moved the atoms again, without strain. Each method has its own lattice and elastic constants, and its cutoff's middle is 510 eV in HSE06, 570 eV in DD-r²SCAN and 570 eV in r²SCAN. DD-r²SCAN is a dielectric-dependent global hybrid on r²SCAN, whose 31.1% of exact exchange is the inverse of r²SCAN's optical permittivity. Each relaxed cell was searched for lower electronic states, with an open shell's net spin held. A strained one starts from the unstrained structure and magnetic order, so another form may come lower under strain. Dipoles come from the stress less the perfect supercell's, averaged over the defect's own symmetry. Charged formation energies have Kumagai and Oba's correction, with r²SCAN's static permittivity and its slope in the strain. Their dipoles take the band edge's own slope, in place of the program's estimated offset.", "known_error": "Against measurements, and as a share of their mean size, HSE06 missed the volumes of 12 dopants in Si, Ge, GaAs and diamond by 20% on average, the pressure shifts of 16 levels in Si, Ge, GaAs and InP by 19%, and the traceless dipoles of 6 defects in Si and diamond by 26%, with every clear sign right. Most of those levels' shifts are largely the band's own. No other host was checked, and so no oxide or nitride.", "definitions": "Strain and stress are positive in tension. The conventional cell's a lies along x and its b in the plane of x and y, and tensors are listed as xx, yy, zz, yz, xz and xy. The elastic dipole is minus the formation energy's slope in the strain, with the atoms' chemical potentials fixed. The relaxation volume is that energy's slope in the pressure, where 1 Å³ is 6.24 meV/GPa. It's the crystal's change of volume at a fixed number of sites. An atom's listed neighbours are only its nearest, and may leave out bonds that are over about a tenth longer. So these volumes and the series leave out the new site that a vacancy's atom may take elsewhere, which its formation volume and enthalpy would include. A charged defect's values depend on where its electrons go, and have the Fermi level tied to the valence band's top unless they name the conduction band. Where a strain splits either edge, dipoles and slopes take its mean, while the series takes the highest valence state and the lowest conduction one. Under biaxial strain the crystal is a film on the named plane with a free face, and under uniaxial stress a bar along the named direction with free sides, both by linear elasticity. The values hold only for the printed form and its copies under the host's symmetry. Any form on an unlike site or along an unlike bond wasn't strained, though it can lie close in energy and have slopes of the other sign.", "notes": ["By the search it can also take the charge +1 and +3, at which it wasn't strained.", "All the methods share a supercell and k-point that needn't have the host's symmetry. Where an unpaired electron has nearly equal orbitals to choose from, that can pick one or turn the dipole."], "host_crystal": {"space_group": "Cmc2_1", "a_b_c_Å": {"HSE06": [8.887, 5.506, 4.857], "DD-r²SCAN": [8.832, 5.474, 4.829], "r²SCAN": [8.885, 5.501, 4.856]}, "volume_per_atom_Å3": {"HSE06": 11.88, "DD-r²SCAN": 11.67, "r²SCAN": 11.87}, "bulk_modulus_GPa": {"HSE06": 143, "DD-r²SCAN": 147, "r²SCAN": 134}, "elastic_constants_in_HSE06_GPa": {"C11": 337, "C12": 91, "C13": 59, "C22": 260, "C23": 39, "C33": 337, "C44": 143, "C55": 64, "C66": 80}, "band_gap_eV": {"HSE06": 6.59, "DD-r²SCAN": 8.2, "r²SCAN": 5.63}, "gap_under_pressure_meV_per_GPa": {"HSE06": 57.8, "DD-r²SCAN": 63.2, "r²SCAN": 66.4}, "dipole_to_add_per_unit_charge_for_the_conduction_band_in_HSE06_eV": [11.1, 5.8, 9.1, 0.0, 0.0, 0.0]}, "states": [{"charge": -1, "net_spin_μB": 0, "structure_in_HSE06": {"point_group_within_0.1_Å": "1", "in_words": "One H lies between the sites, with 1 Si at 1.55 Å. A site of O, which in the perfect crystal has 2 neighbours at a mean 1.62 Å, is empty, with 1 Si at 1.19 Å and 1 Si at 1.37 Å from its middle. The host's other largest moves are Si by 0.52 Å.", "nearest_atoms_Å": ["H -0.24 0.63 0.43", "Si -0.89 -0.68 -0.08", "Si 1.54 -1.00 -0.21"]}, "Bader_charges_and_volumes_in_HSE06": "H -0.72 e and 10.0 Å³; the perfect host's N -2.39 e and 17.4 Å³; the perfect host's O -1.69 e and 17.7 Å³; the perfect host's Si +3.24 e and 3.0 Å³", "elastic_dipole_eV": {"HSE06": [-10.4, -3.4, 0.8, 0.6, -0.5, -3.1], "DD-r²SCAN": [-10.5, -3.2, 1.1, 0.7, -0.6, -3.3], "r²SCAN": [-9.4, -1.9, 1.8, 0.8, -0.5, -3.1]}, "relaxation_volume_Å3": {"HSE06": -4.2, "DD-r²SCAN": -4.0, "r²SCAN": -3.2}, "relaxation_volume_with_the_Fermi_level_at_the_conduction_band_Å3": {"HSE06": -13.5, "DD-r²SCAN": -14.1, "r²SCAN": -13.9}, "slopes_of_the_formation_energy": {"meV_per_%_of_biaxial_strain": {"(0 0 1)": {"HSE06": 141, "DD-r²SCAN": 140, "r²SCAN": 118}}, "meV_per_%_of_strain_under_uniaxial_stress": {"[1 0 0]": {"HSE06": 94, "DD-r²SCAN": 97, "r²SCAN": 91}}}}, {"charge": -2, "net_spin_μB": 1, "structure_in_HSE06": {"point_group_within_0.04_Å": "1", "in_words": "One H lies between the sites, with 1 Si at 1.56 Å. A site of O, which in the perfect crystal has 2 neighbours at a mean 1.62 Å, is empty, with 1 Si at 1.07 Å and 1 Si at 1.30 Å from its middle. The host's other largest moves are Si by 0.59 Å and Si by 0.36 Å. The largest moments, in μB, are 0.30 on Si and 0.22 on Si.", "nearest_atoms_Å": ["H -0.22 -0.65 0.35", "Si -0.83 0.71 -0.13", "Si 1.44 1.05 -0.11"]}, "Bader_charges_and_volumes_in_HSE06": "H -0.71 e and 10.2 Å³", "elastic_dipole_eV": {"HSE06": [-2.7, -1.1, 5.2, -0.9, 2.5, 4.0], "DD-r²SCAN": [-1.6, -0.4, 5.6, -1.2, 2.7, 4.3], "r²SCAN": [-0.7, 1.2, 6.5, -1.1, 2.7, 4.1]}, "relaxation_volume_Å3": {"HSE06": 0.7, "DD-r²SCAN": 1.4, "r²SCAN": 2.9}, "relaxation_volume_with_the_Fermi_level_at_the_conduction_band_Å3": {"HSE06": -17.9, "DD-r²SCAN": -18.9, "r²SCAN": -18.4}, "slopes_of_the_formation_energy": {"meV_per_%_of_biaxial_strain": {"(0 0 1)": {"HSE06": 53, "DD-r²SCAN": 35, "r²SCAN": 11}}, "meV_per_%_of_strain_under_uniaxial_stress": {"[1 0 0]": {"HSE06": 30, "DD-r²SCAN": 22, "r²SCAN": 19}}}}], "levels": [{"transition": "(-1/-2)", "notes": ["In r²SCAN it lies outside the gap."], "above_the_valence_band_eV": {"HSE06": 6.42, "DD-r²SCAN": 7.43, "r²SCAN": 5.68}, "growth_of_its_distance_from_the_valence_band_meV_per_GPa": {"HSE06": 31, "DD-r²SCAN": 33, "r²SCAN": 38}, "growth_of_its_distance_from_the_conduction_band_meV_per_GPa": {"HSE06": 27, "DD-r²SCAN": 30, "r²SCAN": 28}}], "agreement_of_the_methods": "Each of the defect's volumes and slopes has 3 methods. Of the 10 that aren't close to zero, they agree on every sign, and their range is a median 18% of the largest size. They agree on the order of the charges' volumes.", "series_in_HSE06": {"hydrostatic_pressure": {"volume_change_%": [-1.5, 0.0, 1.5], "pressure_GPa": [2.08, 0.0, -2.21], "band_gap_eV": [6.716, 6.587, 6.467], "charge_-1": {"change_in_formation_energy_meV": [-50, 0, 63], "mean_distance_from_H_to_its_1_nearest_Si_Å": [1.552, 1.549, 1.546], "mean_distance_from_an_empty_site_of_O_to_its_neighbours_Å": [1.278, 1.28, 1.287]}, "charge_-2": {"change_in_formation_energy_meV": [22, 0, 0], "mean_distance_from_H_to_its_1_nearest_Si_Å": [1.564, 1.561, 1.554], "mean_distance_from_an_empty_site_of_O_to_its_neighbours_Å": [1.189, 1.188, 1.193]}, "(-1/-2)_above_the_valence_band_eV": [6.495, 6.423, 6.361]}, "biaxial_strain_on_(0 0 1)": {"strain_%": [-2.0, -1.0, 0.0, 1.0, 2.0], "stress_GPa": [-6.86, -3.59, 0.0, 3.87, 7.85], "volume_change_per_unit_strain": 1.71, "band_gap_eV": [6.892, 6.735, 6.587, 6.447, 6.306], "rise_of_the_valence_top_beyond_its_mean_slope_meV": [-27, -7, 0, -6, -22], "charge_-1": {"change_in_formation_energy_meV": [-234, -132, 0, 141, 269], "mean_distance_from_H_to_its_1_nearest_Si_Å": [1.558, 1.556, 1.549, 1.541, 1.533], "mean_distance_from_an_empty_site_of_O_to_its_neighbours_Å": [1.269, 1.27, 1.28, 1.299, 1.326]}, "charge_-2": {"change_in_formation_energy_meV": [-25, -36, 0, 44, 23], "mean_distance_from_H_to_its_1_nearest_Si_Å": [1.574, 1.571, 1.561, 1.543, 1.523], "mean_distance_from_an_empty_site_of_O_to_its_neighbours_Å": [1.192, 1.185, 1.188, 1.213, 1.258]}, "(-1/-2)_above_the_valence_band_eV": [6.633, 6.519, 6.423, 6.326, 6.177]}, "uniaxial_stress_along_[1 0 0]": {"strain_%": [-1.0, 0.0, 1.0], "stress_GPa": [-2.97, 0.0, 3.0], "volume_change_per_unit_strain": 0.53, "band_gap_eV": [6.659, 6.587, 6.501], "charge_-1": {"change_in_formation_energy_meV": [-100, 0, 87], "mean_distance_from_H_to_its_1_nearest_Si_Å": [1.556, 1.549, 1.543], "mean_distance_from_an_empty_site_of_O_to_its_neighbours_Å": [1.266, 1.28, 1.297]}, "charge_-2": {"change_in_formation_energy_meV": [-36, 0, 21], "mean_distance_from_H_to_its_1_nearest_Si_Å": [1.572, 1.561, 1.55], "mean_distance_from_an_empty_site_of_O_to_its_neighbours_Å": [1.178, 1.188, 1.204]}, "(-1/-2)_above_the_valence_band_eV": [6.487, 6.423, 6.357]}}, "run_times": ["HSE06 relaxation and search for lower states of the perfect supercell, in the DFT code (160 atoms): 24 s on one H200.", "HSE06 relaxation and search for lower states, in the DFT code, 2 runs (160 atoms): 27 to 33 s each on one H200.", "HSE06 relaxations and searches for lower states under strain of the perfect supercell, in the DFT code, 3 runs (160 atoms): 44 to 80 s each on one H200.", "HSE06 relaxations and searches for lower states under strain, in the DFT code, 2 runs (160 atoms): 142 to 161 s each on one H200.", "DD-r²SCAN relaxation and search for lower states of the perfect supercell, in the DFT code (160 atoms): 47 s on one H200.", "DD-r²SCAN relaxation and search for lower states, in the DFT code, 2 runs (160 atoms): 36 to 40 s each on one H200.", "r²SCAN relaxation and search for lower states of the perfect supercell, in the DFT code (160 atoms): 101 s on 8 vCPUs (AMD EPYC).", "r²SCAN relaxation and search for lower states, in the DFT code, 2 runs (160 atoms): 231 to 381 s each on 8 vCPUs (AMD EPYC, Intel Xeon)."]}